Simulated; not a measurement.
{"film": "amorphous In–Ga–Zn oxide (In:Ga:Zn = 2:1:3)", "defect": "an oxygen vacancy", "series": "Oxygen vacancies in amorphous In–Ga–Zn oxide (In:Ga:Zn = 2:1:3), from site to site", "method": "Plane-wave PAW DFT in our DFT code, at the one k-point (¼, ¼, ¼) and at the film's own fixed lattice. r²SCAN found the structures, with the middle of a smooth cutoff at 330 eV in the searches and then at 540 eV. HSE06, DD-PBE0 and HISS are single points at those structures, at 510 eV. DD-PBE0 has 1/ε∞ = 0.26 of exact exchange, by the film's calculated ε∞, and HISS is a double range-separated hybrid. An even number of electrons was relaxed without spin, and then tested for a lower magnetic state in r²SCAN, but in the hybrids only at saddles with a narrow gap. \"HSE06, relaxed\" is no single point, but has each structure converged again in HSE06. At each charge DFT relaxed starting structures about the site, and for a full shell that stayed there a learned potential proposed more. The lowest form at the site was taken, which needn't be the lowest in the cell. Where hops were searched, it then settled, step by step, into any lower minimum that it reaches with its electrons kept, either over less than 0.2 eV or, if that minimum is no hop away, by a way no higher than its lowest hop. Values are for the settled form unless they say otherwise. A vacancy lies at that O site of the perfect film which is left over when all O are matched to those by the least movement, so it can move while trapped electrons stay on some of the same metals. An ionised one often settles at another site, and its main level then includes that move. Annealing, which wasn't done, would let an ionised one find lower sites and the glass close up further about it, and so raise its levels. A hop moves an O or H by over 1.5 Å to another site, or changes what an H is bonded to. It keeps any trapped electrons at every minimum and saddle on its way, and in r²SCAN has a barrier back of at least 0.15 eV. Its barrier is r²SCAN's highest saddle over the start, with no zero-point energy or correction for images. Where it has several, those within 0.1 eV of that one were tested too, and some lower ones, as where its prefactor is large. Its rate adds the waiting time over any of them that lengthens the wait by a quarter or more in some method. An untested one may still be the slowest. A rate is along that one way, and counts no time in any minimum but the start. A hop's end may fall further. A single hop may be undone, so these aren't the activation energies of diffusion. Climbing-image nudged elastic bands (NEBs) ran towards the likeliest neighbouring minima. A saddle was sought at each hump, and any that converged was relaxed down both sides, until saddles, or NEBs with no hump, joined the two ends, or a few rounds had run. The lowest hops found are given, with each sort of end in turn. Rates are from harmonic transition-state theory with quantum modes and no thermal expansion, times Skodje and Truhlar's tunnelling factor for a parabolic barrier. A prefactor is one saddle's rate divided by exp(−barrier/kT), so it includes the zero-point energy, which the barrier leaves out. Every method's rate has r²SCAN's prefactor, in which any other mode within 15 cm⁻¹ of zero counts as 15. The modes are the whole cell's, at the lower cutoff. Structures and charges are r²SCAN's. In, Ga and Zn count as bonded to O within 2.65, 2.35 and 2.5 Å, and to H within 2.45, 2.2 and 2.25. A bond to O is broken or made if it passes that by 0.15 Å on both sides. Coordinates are in Å from the O, the vacant site, the H or the middle of two H.", "film's_making": "The film is modelled by 7 cubic, periodic and stoichiometric cells of 162 atoms, with no surface and no hydrogen of their own. A learned potential cooled each from a melt, at 10 K/ps from 1,900 to 700 K, at no pressure. 3 more of this film's cells were dropped for beginning to crystallise. r²SCAN relaxed the cells to zero pressure, though a cube keeps a shear stress of about 1 GPa, and aged them: it put a vacancy (neutral, and +2) or a proton at each O, or a hydride beside each metal atom, relaxed, undid that and relaxed again, and kept any form that was over 0.04 eV lower with no O–O or metal–metal bond. A wider search can still find lower ones. A sputtered or ALD film isn't made so, and its structure may differ.", "known_errors": "At 34 sites r²SCAN's search was repeated with twice the effort and another seed. Of their 50 lowest barriers, 37 stayed within 0.05 eV. The rest moved by a median of 24%, and three several-fold, mostly as the defect began in another form. At the full cutoff and with opposite finite differences, 12 hops' r²SCAN prefactors moved by 0.08 of a decade (root mean square; 20%), but the harmonic approximation itself wasn't tested. Converged again in cells eight times as large, in r²SCAN at the lower cutoff, 61 barriers moved by 0.10 eV (root mean square; 12% of their mean), and most where the defect rearranges the film widely. Nine more had saddles whose filled level lay over r²SCAN's conduction edge or within 0.3 eV of it, and at least four of those ionised. Even with their electrons kept at the defect, the nine fell by 25% on average (17% in HSE06 at those structures), and two by over 75%. At the same structures, 31 r²SCAN barriers differed in VASP by 0.05 eV (root mean square; 6%). Against the RPA at the same structures, 36 barriers of defects with H were on average 12% lower in r²SCAN, and 7 to 8% in HSE06 and DD-PBE0, while HISS's scattered by 12%. For 24 of bare vacancies, the root mean square difference was 5% in HSE06 and DD-PBE0, 10% in r²SCAN and 14% in HISS. ", "lab_check": "We found no measured barrier or rate that is known to be this defect's, so these values are unchecked. Models of films' anneals and transistors' drift that were built on like calculations have missed their tests against measurements.", "cell": {"atoms": "In24 Ga12 Zn36 O90", "side_Å": 12.56, "film's_density_g/cm³": 6.06}, "site": "cell 6, site 119 (In3Zn), an O that was chosen at random, apart from its cell's others", "charges": [{"charge": "+2", "start": {"vacant_O_site_in_the_perfect_film": {"its_metals_(and_how_many_O_each_has)": "In at 2.05 Å (5 O), Zn at 2.16 Å (5 O), In at 2.28 Å (6 O), In at 2.29 Å (6 O)", "Bader_charge_e": -1.27, "electron's_potential_energy_over_the_mean_at_O_eV": 0.33}}, "search": "11 relaxations at neighbouring places, 18 NEBs and 14 saddles, after pooling with another search in this cell", "hops": [{"hop": "the vacancy moves", "saddles_on_the_way": 1, "film's_change": {"furthest_move": "O by 1.70 Å", "move_over_0.5_Å": "2 O and 1 Zn", "bonds_broken": "1 In–O, 1 Ga–O and 2 Zn–O", "bonds_made": "1 In–O and 1 Zn–O"}, "saddle": {"its_unstable_mode_moves_most": "O", "moving_O's_metals": "Zn at 1.92 Å (4 O), In at 2.09 Å (5 O), In at 2.35 Å (6 O)", "atoms_within_3.5_Å_of_the_moving_O_xyz": "O 0.00 0.00 0.00; Zn 1.87 0.36 0.21; In -1.23 -1.20 1.18; In -0.22 1.27 -1.96; O 1.58 2.06 -0.99; O 0.85 -0.43 -2.62; O -2.73 0.20 0.61; Zn -1.77 1.90 1.07; In 0.20 -2.26 -1.83; O 0.20 -2.84 0.70; O -1.35 2.77 -0.58; Zn -2.88 -0.42 -1.26; O 3.18 -1.10 -0.04; O -1.98 -2.12 -1.73; O -2.05 0.68 -2.74", "imaginary_wavenumber_cm⁻¹": 92}, "end": {"metals_about_the_emptied_site": "InZn3"}, "end_over_the_start_eV": {"r²SCAN": 0.29, "HSE06": 0.31, "DD-PBE0": 0.3, "HISS": 0.27, "HSE06, relaxed": 0.33}, "barrier_eV": {"r²SCAN": 0.45, "HSE06": 0.46, "DD-PBE0": 0.45, "HISS": 0.41, "HSE06, relaxed": 0.48}, "barrier's_range_across_methods": {"eV": 0.07, "percent_of_their_mean": 16}, "zero-point_change_eV": 0.01, "rates": {"100 °C": {"prefactor_THz": 5.1, "log10_of_the_rate_per_second": {"r²SCAN": 6.7, "HSE06": 6.5, "DD-PBE0": 6.6, "HISS": 7.2, "HSE06, relaxed": 6.2}, "range_in_decades": 1.0}, "250 °C": {"prefactor_THz": 5.8, "log10_of_the_rate_per_second": {"r²SCAN": 8.4, "HSE06": 8.4, "DD-PBE0": 8.4, "HISS": 8.8, "HSE06, relaxed": 8.1}, "range_in_decades": 0.7}, "400 °C": {"prefactor_THz": 6.2, "log10_of_the_rate_per_second": {"r²SCAN": 9.4, "HSE06": 9.4, "DD-PBE0": 9.4, "HISS": 9.7, "HSE06, relaxed": 9.2}, "range_in_decades": 0.5}}}, {"hop": "the vacancy moves", "saddles_on_the_way": 2, "at_the_highest": "a rearrangement on the way", "film's_change": {"furthest_move": "O by 2.44 Å", "move_over_0.5_Å": "3 O, 3 Zn and 1 Ga", "bonds_broken": "1 In–O, 1 Ga–O and 4 Zn–O", "bonds_made": "2 In–O, 1 Ga–O and 2 Zn–O"}, "saddle": {"its_unstable_mode_moves_most": "O", "moving_O's_metals": "Zn at 1.94 Å (4 O), In at 2.12 Å (5 O), Zn at 2.30 Å (4 O), In at 2.33 Å (6 O)", "atoms_within_3.5_Å_of_the_moving_O_xyz": "O 0.00 0.00 0.00; Zn -1.64 -0.34 -0.98; In 0.15 -1.10 1.80; Zn -0.11 1.74 1.49; In 0.78 1.42 -1.67; O 1.52 0.56 2.01; O -0.91 -2.11 -1.43; In 1.24 -2.11 -1.43; O -1.03 0.84 -2.53; O -0.22 2.85 -0.07; O 1.89 -0.32 -2.44; Zn 3.05 0.58 0.86; O 1.37 -2.75 1.32; O 2.60 2.05 -0.51; O -1.43 -2.51 1.72; O -3.28 0.56 -0.68", "imaginary_wavenumber_cm⁻¹": 108}, "end": {"metals_about_the_emptied_site": "InZn3"}, "end_over_the_start_eV": {"r²SCAN": 0.39, "HSE06": 0.43, "DD-PBE0": 0.42, "HISS": 0.34, "HSE06, relaxed": 0.46}, "barrier_eV": {"r²SCAN": 0.93, "HSE06": 0.97, "DD-PBE0": 0.96, "HISS": 0.87, "HSE06, relaxed": 0.99}, "barrier's_range_across_methods": {"eV": 0.12, "percent_of_their_mean": 12}, "zero-point_change_eV": 0.04, "rates": {"100 °C": {"prefactor_THz": 0.74, "log10_of_the_rate_per_second": {"r²SCAN": -0.7, "HSE06": -1.2, "DD-PBE0": -1.0, "HISS": 0.1, "HSE06, relaxed": -1.5}, "range_in_decades": 1.6}, "250 °C": {"prefactor_THz": 0.94, "log10_of_the_rate_per_second": {"r²SCAN": 3.0, "HSE06": 2.7, "DD-PBE0": 2.8, "HISS": 3.6, "HSE06, relaxed": 2.5}, "range_in_decades": 1.1}, "400 °C": {"prefactor_THz": 1.0, "log10_of_the_rate_per_second": {"r²SCAN": 5.0, "HSE06": 4.8, "DD-PBE0": 4.9, "HISS": 5.5, "HSE06, relaxed": 4.6}, "range_in_decades": 0.9}}}, {"hop": "the vacancy moves", "saddles_on_the_way": 3, "film's_change": {"furthest_move": "O by 2.81 Å", "move_over_0.5_Å": "7 O, 2 Zn and 1 Ga", "bonds_broken": "5 In–O, 2 Ga–O and 7 Zn–O", "bonds_made": "4 In–O, 2 Ga–O and 6 Zn–O"}, "saddle": {"its_unstable_mode_moves_most": "O", "moving_O's_metals": "Zn at 2.01 Å (5 O), In at 2.02 Å (5 O), In at 2.09 Å (5 O)", "atoms_within_3.5_Å_of_the_moving_O_xyz": "O 0.00 0.00 0.00; Zn 1.37 1.29 0.70; In -0.13 -1.17 -1.64; In -1.26 -0.05 1.67; O -0.14 1.79 1.91; O 0.47 0.59 -2.77; O 2.83 -0.18 0.46; O -1.31 -2.19 1.42; O -2.34 -1.22 -1.37; O 1.64 -2.38 -0.92; In -0.57 2.30 -1.91; In 1.98 -2.06 1.19; O 1.14 2.86 -0.68; Zn -3.07 0.55 -0.85; O -2.93 1.03 1.05", "imaginary_wavenumber_cm⁻¹": 108}, "end": {"metals_about_the_emptied_site": "In3Zn2"}, "end_over_the_start_eV": {"r²SCAN": -0.42, "HSE06": -0.49, "DD-PBE0": -0.5, "HISS": -0.68, "HSE06, relaxed": -0.46}, "barrier_eV": {"r²SCAN": 0.93, "HSE06": 0.95, "DD-PBE0": 0.95, "HISS": 0.92, "HSE06, relaxed": 0.98}, "barrier's_range_across_methods": {"eV": 0.06, "percent_of_their_mean": 6}, "zero-point_change_eV": 0.01, "rates": {"100 °C": {"prefactor_THz": 3.3, "log10_of_the_rate_per_second": {"r²SCAN": -0.1, "HSE06": -0.3, "DD-PBE0": -0.3, "HISS": 0.1, "HSE06, relaxed": -0.7}, "range_in_decades": 0.8}, "250 °C": {"prefactor_THz": 3.7, "log10_of_the_rate_per_second": {"r²SCAN": 3.6, "HSE06": 3.4, "DD-PBE0": 3.4, "HISS": 3.7, "HSE06, relaxed": 3.2}, "range_in_decades": 0.6}, "400 °C": {"prefactor_THz": 3.9, "log10_of_the_rate_per_second": {"r²SCAN": 5.6, "HSE06": 5.5, "DD-PBE0": 5.5, "HISS": 5.7, "HSE06, relaxed": 5.3}, "range_in_decades": 0.4}}}]}, {"charge": "0", "start": {"vacant_O_site_in_the_perfect_film": {"its_metals_(and_how_many_O_each_has)": "In at 2.05 Å (5 O), Zn at 2.16 Å (5 O), In at 2.28 Å (6 O), In at 2.29 Å (6 O)", "Bader_charge_e": -1.27, "electron's_potential_energy_over_the_mean_at_O_eV": 0.33}, "trapped_electrons": {"of_the_highest_filled_level": "In with 4 O has 20% (and gains 0.60 e)"}}, "search": "12 relaxations at neighbouring places, 11 NEBs and 13 saddles", "ionising": "It can give electrons to the conduction band. In r²SCAN the lowest such way found has its top 0.15 eV over the start. That is only an upper bound, and has no rate, since the band lies well over its true edge at this k-point. That way is lower than any hop that was found at this charge, so in r²SCAN it would probably ionise first.", "hops": [{"hop": "the vacancy moves", "saddles_on_the_way": 1, "film's_change": {"furthest_move": "O by 1.86 Å", "move_over_0.5_Å": "1 O", "bonds_broken": "1 Ga–O", "bonds_made": "1 In–O and 2 Zn–O"}, "saddle": {"its_unstable_mode_moves_most": "O", "moving_O's_metals": "In at 2.08 Å (5 O), In at 2.10 Å (5 O), In at 2.20 Å (6 O)", "atoms_within_3.5_Å_of_the_moving_O_xyz": "O 0.00 0.00 0.00; In -0.14 -0.32 -2.05; In -1.53 0.82 1.18; In 1.83 -1.00 0.68; Zn 1.42 2.23 0.20; O 1.73 -1.50 -1.52; O -0.20 2.58 1.16; O 2.79 0.84 -0.16; O -2.37 -0.21 -1.94; O -2.82 -0.91 1.18; Ga -0.28 -2.64 1.79; Zn -2.79 -1.64 -0.57; O 2.02 -0.22 2.73; O -1.40 -2.83 -1.29; O 0.42 1.50 -3.11", "imaginary_wavenumber_cm⁻¹": 120}, "end": {"trapped_electrons": {"of_the_highest_filled_level": "Ga with 3 O has 22% (and gains 0.66 e), In with 5 O has 12% (and gains 0.38 e)", "closest_of_those_metals": "Ga–In at 2.62 Å, against 2.91 in the perfect film"}, "metals_about_the_emptied_site": "In2Ga"}, "end_over_the_start_eV": {"r²SCAN": 0.57, "HSE06": 0.5, "DD-PBE0": 0.46, "HISS": 0.36, "HSE06, relaxed": 0.53}, "barrier_eV": {"r²SCAN": 0.75, "HSE06": 0.92, "DD-PBE0": 0.96, "HSE06, relaxed": 0.96}, "barrier's_range_across_methods": {"eV": 0.21, "percent_of_their_mean": 24}, "zero-point_change_eV": -0.07, "rates": {"100 °C": {"prefactor_THz": 54.0, "log10_of_the_rate_per_second": {"DD-PBE0": 0.7}}, "250 °C": {"prefactor_THz": 41.0, "log10_of_the_rate_per_second": {"DD-PBE0": 4.3}}, "400 °C": {"prefactor_THz": 37.0, "log10_of_the_rate_per_second": {"DD-PBE0": 6.3}}}, "notes": ["At the saddle, in HISS, the electrons lie in the conduction band, so there is no value.", "At the saddle, in r²SCAN, HSE06 and relaxed HSE06, the highest filled level lies over the conduction edge or within 0.3 eV of it, so in a larger cell the band may take its electrons.", "At the saddle, in HISS, two electrons are unpaired, though the structure was found without spin.", "At the saddle, the program warns of gap_may_close in HISS and relaxed HSE06."]}], "notes": ["At the start, in r²SCAN and HSE06, the highest filled level lies over the conduction edge or within 0.3 eV of it, so in a larger cell the band may take its electrons."]}], "note_on_the_runs": "A run of rough relaxations has up to four, with the time of all and the steps of the longest.", "run_times": ["rough r²SCAN relaxations of a search, in our DFT code, 6 runs (161 atoms): 161 to 333 s each on 8 vCPUs (AMD EPYC).", "rough r²SCAN bands, with their saddles and descents, in our DFT code, 29 runs (161 atoms): 69 to 939 s each on 8 vCPUs (AMD EPYC, Intel Xeon).", "a rough r²SCAN saddle and its descents, in our DFT code (161 atoms): 328 s on 4 vCPUs (AMD EPYC 9755).", "r²SCAN saddle search and single point, in our DFT code, 5 runs (161 atoms): 163 to 400 s each on 8 vCPUs (AMD EPYC, Intel Xeon).", "single points in HSE06, DD-PBE0, HISS, with the search for lower states, in our DFT code, 2 runs (161 atoms): 37 to 45 s each on one H100.", "HSE06 saddle search and single point, in our DFT code (161 atoms): 26 s on one H100.", "r²SCAN relaxation and single point, in our DFT code, 4 runs (161 atoms): 132 to 318 s each on 8 vCPUs (AMD EPYC, AMD EPYC 9755).", "HSE06 relaxation and single point, in our DFT code (161 atoms): 21 s on one H100.", "the whole cell's rough r²SCAN force constants, by finite differences, in our DFT code, 5 runs (161 atoms): 145 to 167 s each on one H200.", "the whole cell's rough r²SCAN force constants, by finite differences, in our DFT code (161 atoms): 161 s on one H100.", "single points in HSE06, DD-PBE0, HISS, with the search for lower states, in our DFT code, 6 runs (161 atoms): 35 to 160 s each on one H200.", "HSE06 saddle search and single point, in our DFT code, 3 runs (161 atoms): 22 to 31 s each on one H200.", "HSE06 relaxation and single point, in our DFT code, 3 runs (161 atoms): 18 to 20 s each on one H200."]}